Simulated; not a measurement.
{"material": "R-3c LaAlO₃(10-14) on P31c Si₃N₄(10-10)", "family": "junctions of semiconductors and insulators", "design": {"substrate": "Si3N4 P31c", "film": "LaAlO3", "fit": 1}, "method": "One abrupt interface between two stoichiometric slabs in vacuum, at 0 K, with the film strained to the substrate. Indices are on the axes of each space group's standard setting. Each crystal was relaxed beforehand in r²SCAN+rVV10 in VASP. The learned potential PET-MAD ranked its faces and endings, and with D3 chose the arrangement, and but for magnetic metals and some other magnets set the film's thinning and inner displacements and each slab's far face, which DFT holds as they are. r²SCAN+rVV10 in our DFT code (PAW, 480 eV, dipole correction) relaxed up to 6 Å on each side of the interface, and the same atoms of each slab alone, for up to three pairs of endings. The values are those of the pair with the highest work of separation less the cost of its two cuts, which is the potential's less what the bare slabs gain in DFT. Band edges are those of the unstrained bulk crystals in HSE06, plus any spin–orbit shift from r²SCAN in VASP, lined up by the atoms' potentials in each slab's middle, and followed to the interface along any field there.", "check_against_measurements": {"summary": "The valence offsets were compared with published measurements on 103 pairs, whatever face was measured, and the conduction offsets on 40, many of them derived from measured gaps. They were 0.91 and 0.93 eV off (root mean square). Half of the valence offsets were within 0.38 eV, but 19 missed by over 1 eV, and the worst by 3.9 eV. Sorted afterwards, those with a face that is said to be made neutral by a partly filled plane, or with a warning of a field, did no better than predicting no change, and those with a gap of over 6 eV were about 1.2 eV off. The work and the dipole are unchecked. About a fifth of the library was added after this comparison: most of its magnets, ordered alloys and semimetals, every crystal of over 24 atoms, and those with Pr, Nd or a noble gas.", "properties": {"valence offset": {"bar": "missed, with a mean error in a change of 0.92 eV, against a bar of 0.35 and 1.76 for predicting no change", "least_change_taken_as_resolved": "0.95 eV"}, "conduction offset": {"bar": "missed, with a mean error in a change of 0.70 eV, against a bar of 0.35 and 1.42 for predicting no change", "least_change_taken_as_resolved": "0.95 eV"}}}, "warnings": ["Only those faces of Si₃N₄ that have small cells were tried, so it may have one of lower energy.", "Nothing tests how far the two crystals would react in time, or whether this interface could be grown. Other faces, endings or oxygen contents can give very different values."], "caution": "Some of these results are doubtful; see the notes after them.", "substrate": {"formula": "Si3N4", "space_group": "P31c", "lattice_lengths_A": [7.744, 7.744, 5.614], "face": "(10-10)", "cells_in_the_ending": 1, "outer_planes_before_relaxing": "N₂, Si₂N at 0.5 Å, Si at 1.1 Å, Si at 1.7 Å (the cut goes through a plane of N₄, and leaves it partly filled, with N₂)", "on_the_relaxed_bare_face": "each element's outermost atom lies at a depth of 0.0 Å for N and 0.7 Å for Si", "hse06_gap_eV": 6.14, "r2scan_rvv10_gap_without_spin_orbit_coupling_eV": 5.31, "spin_orbit_coupling_included": false, "bare_ionisation_energy_eV": 8.43, "bare_electron_affinity_eV": 2.29}, "film": {"formula": "LaAlO3", "space_group": "R-3c", "lattice_lengths_A": [5.35, 5.35, 13.066], "face": "(10-14)", "cells_in_the_ending": 1, "outer_planes_before_relaxing": "O₂, La₂Al₂O₂ at 1.4 Å, O₄ at 2.7 Å (the cut goes through a plane of O₄, and leaves it partly filled, with O₂)", "on_the_relaxed_bare_face": "each element's outermost atom lies at a depth of 0.0 Å for O, 0.9 Å for La and 1.1 Å for Al", "note": "The lattice lengths are the unstrained crystal's, and the bare levels the strained film's.", "hse06_gap_eV": 5.24, "r2scan_rvv10_gap_without_spin_orbit_coupling_eV": 4.34, "spin_orbit_coupling_included": true, "bare_ionisation_energy_eV": 7.37, "bare_electron_affinity_eV": 2.13}, "fit": "1 cell of LaAlO₃(10-14) on 1 of Si₃N₄(10-10), with [1-210] along [0001], in 43.5 Å² and 154 atoms; the film is strained by +4.9% and +2.5% in the plane and −1.4% along its normal", "values": {"valence_offset_eV": -1.95, "conduction_offset_eV": -2.85, "work_of_separation_J_per_m2": 3.74, "shortest_distance_across_A": 1.66, "interface_dipole_eV": -3.01, "alignment": "staggered (type II), with the lower conduction edge in LaAlO₃ and the higher valence edge in Si₃N₄"}, "standard_errors": {}, "definitions": {"valence_offset_eV": "The film's valence edge less the substrate's.", "conduction_offset_eV": "The film's conduction edge less the substrate's.", "work_of_separation_J_per_m2": "The energy to part the interface into two relaxed slabs, with the film still strained.", "shortest_distance_across_A": "The shortest distance between an atom of the substrate and one of the film.", "interface_dipole_eV": "How far joining raises the film's levels against the substrate's, from where a common vacuum level puts them."}, "search": ["the learned potential PET-MAD, with D3's dispersion, relaxed 128 placings of 6 pairs of endings, and has a work of separation of 3.85 J/m² for this one", "Si₃N₄ ends, before relaxing and in one cell of its face, in N₂, Si₂N at 0.5 Å, Si at 1.1 Å, Si at 1.7 Å (the cut goes through a plane of N₄, and leaves it partly filled, with N₂)", "LaAlO₃ ends, before relaxing and in one cell of its face, in O₂, La₂Al₂O₂ at 1.4 Å, O₄ at 2.7 Å (the cut goes through a plane of O₄, and leaves it partly filled, with O₂)"], "other_endings": ["in the same DFT with LaAlO₃ ending in O₂, La₂Al₂O₂ at 1.3 Å, O₄ at 2.6 Å (the cut goes through a plane of O₄, and leaves it partly filled, with O₂), which ranks 0.25 J/m² behind: valence offset −1.96 eV, conduction offset −2.86 eV, dipole −2.98 eV and work of separation 3.31 J/m², with a bare ionisation energy of 7.41 eV for LaAlO₃ and O–Si nearest across (its joined cell's furthest atom, of O, moved 1.77 Å; less sure, for a rearranged joined cell, a rearranged bare slab and the start of a reaction or of mixing)", "in the same DFT with LaAlO₃ ending in another arrangement of the same planes, which ranks 0.31 J/m² behind: valence offset −2.10 eV, conduction offset −3.00 eV, dipole −3.13 eV and work of separation 3.45 J/m², with a bare ionisation energy of 7.40 eV for LaAlO₃ and O–Si nearest across (its joined cell's furthest atom, of O, moved 2.06 Å; less sure, for a rearranged joined cell, a rearranged bare slab and the start of a reaction or of mixing)"], "bonding": "shortest distance across 1.66 Å (O–Si, the film's atom first); contacts within 1.17 times their covalent radii and 0.7 Å of both atoms' shortest: O–Si 6.9 per nm² at 1.66–1.70 Å, Al–N 4.6 per nm² at 1.82–1.98 Å, La–N 4.6 per nm² at 2.23–2.60 Å, La–Si 2.3 per nm² at 3.22 Å", "structure": {"cell_A": [[5.614, 0.0, 0.0], [0.0, 7.744, 0.0], [0.0, 0.0, 51.84]], "symbols": "N N N Si Si Si Si N N N N N Si Si Si Si N N N N N Si Si Si Si N N N N N N Si Si Si Si N N N N N Si Si Si Si N N N N N Si Si Si Si N N N N N N Si Si Si Si N N N N N Si Si Si Si N N N N N Si Si Si Si N N N O O La La Al Al O O O O O O La La Al Al O O O O O O La La Al Al O O O O O O La La Al Al O O O O O O La La Al Al O O O O O O La La Al Al O O O O O O La La Al Al O O O O", "substrate_atoms": 84, "positions_from_the_learned_potential_A": [[2.78, 3.97, 7.18], [0.84, 6.24, 6.6], [1.52, 1.29, 6.78], [0.68, 0.01, 7.29], [1.84, 5.33, 7.48], [1.75, 2.57, 7.79], [4.16, 3.57, 8.45], [0.14, 2.8, 8.69], [3.02, 2.41, 8.99], [5.45, 0.0, 8.83], [1.54, 5.55, 9.16], [4.27, 5.07, 9.36], [5.6, 6.18, 9.61], [5.58, 1.43, 9.88], [2.8, 5.23, 10.27], [2.79, 2.24, 10.64], [1.44, 1.18, 10.85], [4.35, 1.65, 11.14], [2.49, 3.85, 11.24], [0.18, 6.54, 11.3], [2.99, 6.52, 11.39], [1.59, 7.45, 11.75], [4.45, 6.43, 12.34], [4.45, 1.63, 12.88], [2.81, 4.09, 12.91], [4.34, 4.9, 13.16], [3.02, 2.45, 13.44], [1.64, 7.74, 13.46], [4.45, 7.74, 13.46], [0.22, 2.45, 13.48], [1.53, 4.9, 13.77], [5.61, 4.09, 14.01], [1.64, 1.63, 14.04], [1.64, 6.43, 14.58], [4.45, 7.43, 15.16], [0.22, 6.5, 15.57], [3.02, 6.54, 15.6], [5.3, 3.87, 15.7], [1.53, 1.69, 15.77], [4.34, 1.16, 16.08], [5.61, 2.3, 16.35], [5.61, 5.22, 16.73], [2.81, 1.35, 16.9], [2.81, 6.17, 17.28], [1.53, 5.03, 17.55], [4.34, 5.56, 17.86], [2.49, 7.74, 17.93], [0.22, 2.66, 18.03], [3.02, 2.63, 18.06], [1.64, 3.56, 18.47], [4.45, 2.56, 19.05], [4.45, 5.5, 19.59], [2.81, 0.22, 19.62], [4.34, 1.03, 19.86], [3.02, 6.32, 20.15], [1.64, 3.87, 20.17], [4.45, 3.87, 20.17], [0.22, 6.32, 20.19], [1.53, 1.03, 20.47], [5.61, 0.22, 20.72], [1.64, 5.5, 20.75], [1.67, 2.55, 21.29], [4.45, 3.55, 21.87], [0.25, 2.64, 22.27], [3.06, 2.61, 22.3], [5.28, 0.01, 22.4], [1.51, 5.59, 22.46], [4.32, 5.04, 22.77], [5.59, 6.18, 23.05], [0.05, 1.36, 23.42], [2.78, 5.26, 23.56], [2.84, 2.28, 24.02], [1.54, 1.12, 24.28], [4.44, 1.75, 24.55], [2.41, 3.89, 24.51], [0.17, 6.5, 24.76], [2.95, 6.51, 24.77], [1.57, 7.41, 25.24], [4.37, 6.39, 25.75], [4.41, 1.64, 26.29], [2.75, 3.98, 26.16], [4.15, 4.91, 26.64], [2.93, 2.36, 26.52], [4.36, 7.74, 26.85], [1.07, 3.95, 45.24], [1.03, 0.17, 45.16], [1.98, 5.92, 44.31], [2.09, 2.05, 44.24], [5.2, 3.95, 44.13], [5.16, 0.17, 44.09], [5.15, 5.91, 44.11], [4.8, 2.07, 44.23], [3.47, 0.02, 43.19], [0.73, 3.82, 42.74], [3.57, 4.1, 43.05], [0.62, 0.28, 42.62], [4.94, 2.09, 41.54], [4.95, 5.89, 41.6], [2.19, 0.12, 41.58], [2.17, 3.99, 41.58], [2.42, 2.05, 41.57], [2.03, 5.94, 41.61], [0.77, 3.87, 40.26], [3.75, 7.74, 40.42], [0.98, 0.24, 40.08], [3.57, 4.13, 40.25], [2.17, 5.93, 38.94], [2.21, 2.06, 38.94], [5.0, 4.0, 38.94], [5.0, 0.13, 38.94], [5.19, 5.93, 38.95], [4.8, 2.06, 38.94], [3.46, 0.01, 37.74], [0.91, 3.88, 37.74], [3.72, 4.13, 37.51], [0.66, 0.25, 37.51], [4.98, 2.07, 36.31], [5.02, 5.94, 36.31], [2.19, 0.13, 36.31], [2.19, 4.01, 36.31], [2.38, 2.07, 36.31], [2.0, 5.94, 36.31], [0.66, 3.89, 35.11], [3.72, 0.02, 35.11], [0.91, 0.26, 34.88], [3.47, 4.13, 34.88], [2.17, 5.95, 33.68], [2.21, 2.08, 33.68], [5.0, 4.01, 33.68], [5.0, 0.14, 33.68], [5.19, 5.95, 33.68], [4.8, 2.08, 33.68], [3.46, 7.73, 32.48], [0.84, 3.97, 32.4], [3.69, 4.16, 32.26], [0.64, 0.21, 32.22], [4.94, 2.09, 31.02], [5.1, 5.9, 31.09], [2.18, 0.17, 31.1], [2.19, 4.01, 31.05], [2.32, 2.09, 31.22], [2.0, 5.95, 30.98], [0.64, 3.67, 29.68], [3.57, 0.22, 29.83], [0.82, 0.4, 29.57], [3.42, 4.0, 29.63], [2.77, 6.08, 28.53], [2.18, 2.11, 28.62], [5.5, 4.22, 27.91], [0.06, 7.54, 28.08], [5.41, 5.9, 28.69], [5.45, 2.36, 27.4], [1.53, 4.5, 27.15], [1.47, 7.55, 26.91]], "relaxed_positions_A": [[2.78, 3.97, 7.18], [0.84, 6.24, 6.6], [1.52, 1.29, 6.78], [0.68, 0.01, 7.29], [1.84, 5.33, 7.48], [1.75, 2.57, 7.79], [4.16, 3.57, 8.45], [0.14, 2.8, 8.69], [3.02, 2.41, 8.99], [5.45, 0.0, 8.83], [1.54, 5.55, 9.16], [4.27, 5.07, 9.36], [5.6, 6.18, 9.61], [5.58, 1.43, 9.88], [2.8, 5.23, 10.27], [2.79, 2.24, 10.64], [1.44, 1.18, 10.85], [4.35, 1.65, 11.14], [2.49, 3.85, 11.24], [0.18, 6.54, 11.3], [2.99, 6.52, 11.39], [1.59, 7.45, 11.75], [4.45, 6.43, 12.34], [4.45, 1.63, 12.88], [2.81, 4.09, 12.91], [4.34, 4.9, 13.16], [3.02, 2.45, 13.44], [1.64, 7.74, 13.46], [4.45, 7.74, 13.46], [0.22, 2.45, 13.48], [1.53, 4.9, 13.77], [5.61, 4.09, 14.01], [1.64, 1.63, 14.04], [1.64, 6.43, 14.58], [4.45, 7.43, 15.16], [0.22, 6.5, 15.57], [3.02, 6.54, 15.6], [5.3, 3.87, 15.7], [1.53, 1.69, 15.77], [4.34, 1.16, 16.08], [5.61, 2.3, 16.35], [5.61, 5.22, 16.73], [2.81, 1.35, 16.9], [2.81, 6.17, 17.28], [1.53, 5.03, 17.55], [4.34, 5.56, 17.86], [2.49, 7.74, 17.93], [0.22, 2.66, 18.03], [3.02, 2.63, 18.06], [1.64, 3.56, 18.47], [4.45, 2.56, 19.05], [4.45, 5.5, 19.59], [2.81, 0.22, 19.62], [4.34, 1.03, 19.86], [3.02, 6.32, 20.15], [1.64, 3.87, 20.17], [4.45, 3.87, 20.17], [0.22, 6.32, 20.19], [1.53, 1.03, 20.47], [5.61, 0.22, 20.72], [1.64, 5.5, 20.75], [1.67, 2.55, 21.29], [4.45, 3.55, 21.87], [0.25, 2.64, 22.28], [3.05, 2.61, 22.31], [5.29, 0.01, 22.41], [1.51, 5.59, 22.47], [4.32, 5.04, 22.78], [5.59, 6.18, 23.06], [0.04, 1.36, 23.43], [2.78, 5.26, 23.57], [2.83, 2.27, 24.03], [1.54, 1.12, 24.3], [4.44, 1.75, 24.57], [2.42, 3.89, 24.53], [0.16, 6.49, 24.77], [2.95, 6.5, 24.78], [1.56, 7.41, 25.25], [4.37, 6.39, 25.76], [4.4, 1.63, 26.31], [2.74, 3.97, 26.18], [4.13, 4.91, 26.68], [2.93, 2.36, 26.54], [4.35, 7.73, 26.87], [1.08, 3.95, 45.27], [1.05, 0.17, 45.19], [1.99, 5.93, 44.34], [2.11, 2.06, 44.27], [5.21, 3.95, 44.16], [5.17, 0.17, 44.12], [5.17, 5.92, 44.14], [4.81, 2.07, 44.26], [3.48, 0.02, 43.22], [0.75, 3.82, 42.77], [3.58, 4.1, 43.07], [0.64, 0.28, 42.65], [4.95, 2.09, 41.57], [4.96, 5.9, 41.63], [2.2, 0.13, 41.6], [2.19, 4.0, 41.61], [2.43, 2.06, 41.6], [2.04, 5.94, 41.64], [0.78, 3.87, 40.29], [3.77, 7.74, 40.45], [1.0, 0.24, 40.1], [3.58, 4.13, 40.28], [2.19, 5.94, 38.97], [2.22, 2.07, 38.97], [5.01, 4.0, 38.97], [5.01, 0.13, 38.97], [5.2, 5.94, 38.97], [4.82, 2.07, 38.97], [3.48, 0.01, 37.77], [0.93, 3.89, 37.77], [3.74, 4.13, 37.54], [0.67, 0.25, 37.54], [4.99, 2.07, 36.34], [5.03, 5.94, 36.34], [2.2, 0.14, 36.34], [2.2, 4.01, 36.34], [2.4, 2.07, 36.34], [2.01, 5.95, 36.34], [0.67, 3.89, 35.14], [3.74, 0.02, 35.14], [0.93, 0.26, 34.91], [3.48, 4.13, 34.91], [2.19, 5.95, 33.71], [2.22, 2.08, 33.71], [5.01, 4.02, 33.71], [5.01, 0.14, 33.71], [5.2, 5.95, 33.71], [4.82, 2.08, 33.71], [3.47, 7.73, 32.52], [0.88, 3.96, 32.45], [3.72, 4.17, 32.29], [0.65, 0.22, 32.25], [4.95, 2.09, 31.04], [5.12, 5.91, 31.09], [2.2, 0.17, 31.12], [2.2, 4.01, 31.07], [2.34, 2.09, 31.25], [2.02, 5.96, 31.01], [0.65, 3.69, 29.74], [3.6, 0.22, 29.86], [0.84, 0.39, 29.61], [3.44, 4.0, 29.65], [2.75, 6.09, 28.54], [2.19, 2.13, 28.63], [5.49, 4.22, 27.93], [0.06, 7.55, 28.11], [5.44, 5.91, 28.71], [5.42, 2.35, 27.46], [1.52, 4.47, 27.19], [1.47, 7.56, 26.93]], "largest_force_eV_per_A": 0.03}, "notes_on_the_results": {"warnings": ["Si₃N₄'s bare levels, and so the dipole, are those of its partly filled plane, and may be far from a real surface's. So may the line-up, where the crystals hardly bond.", "In the slab of LaAlO₃, the elements' potentials have shifted from the bulk's by amounts that differ by 0.32 eV, and their mean places its edges.", "LaAlO₃'s bare levels, and so the dipole, are those of its partly filled plane, and may be far from a real surface's. So may the line-up, where the crystals hardly bond.", "The crystals have begun to react or mix, and the values include that. These atoms have lost at least half of their shortest bonds to their own crystal, and are bonded to the other: 1 O of LaAlO₃ (from Al to Si).", "Alone, the slab of Si₃N₄ has rearranged, moving an atom of N by 1.2 Å. Its bare levels are that slab's, and the work is measured against it."]}, "run_times": ["structure search with the learned potential PET-MAD and D3 (154 atoms): 1,033 s on 16 vCPUs (AMD EPYC).", "r²SCAN+rVV10 potentials and edges of a bulk crystal in our DFT code, 2 runs (10 to 28 atoms): 8 to 9 s each on 16 vCPUs (AMD EPYC, Intel Xeon).", "HSE06 band edges of a bulk crystal in our DFT code, 2 runs (10 to 28 atoms): 6 to 12 s each on 16 vCPUs (AMD EPYC).", "r²SCAN+rVV10 relaxation of a slab in our DFT code, 7 runs (70 to 154 atoms): 41 to 457 s each on 16 vCPUs (Intel Xeon).", "r²SCAN+rVV10 single point of a slab in our DFT code, 7 runs (70 to 154 atoms): 33 to 350 s each on 16 vCPUs (Intel Xeon)."]}